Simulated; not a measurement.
{"film": "amorphous In–Ga–Zn oxide (In:Ga:Zn = 1:1:4)", "defect": "an oxygen vacancy", "series": "Oxygen vacancies in amorphous In–Ga–Zn oxide (In:Ga:Zn = 1:1:4), from site to site", "method": "Plane-wave PAW DFT in our DFT code, at the one k-point (¼, ¼, ¼) and at the film's own fixed lattice. r²SCAN found the structures, with the middle of a smooth cutoff at 330 eV in the searches and then at 540 eV. HSE06, DD-PBE0 and HISS are single points at those structures, at 510 eV. DD-PBE0 has 1/ε∞ = 0.272 of exact exchange, by the film's calculated ε∞, and HISS is a double range-separated hybrid. An even number of electrons was relaxed without spin, and then tested for a lower magnetic state in r²SCAN, but in the hybrids only at saddles with a narrow gap. \"HSE06, relaxed\" is no single point, but has each structure converged again in HSE06. At each charge DFT relaxed starting structures about the site, and for a full shell that stayed there a learned potential proposed more. The lowest form at the site was taken, which needn't be the lowest in the cell. Where hops were searched, it then settled, step by step, into any lower minimum that it reaches with its electrons kept, either over less than 0.2 eV or, if that minimum is no hop away, by a way no higher than its lowest hop. Values are for the settled form unless they say otherwise. A vacancy lies at that O site of the perfect film which is left over when all O are matched to those by the least movement, so it can move while trapped electrons stay on some of the same metals. An ionised one often settles at another site, and its main level then includes that move. Annealing, which wasn't done, would let an ionised one find lower sites and the glass close up further about it, and so raise its levels. A hop moves an O or H by over 1.5 Å to another site, or changes what an H is bonded to. It keeps any trapped electrons at every minimum and saddle on its way, and in r²SCAN has a barrier back of at least 0.15 eV. Its barrier is r²SCAN's highest saddle over the start, with no zero-point energy or correction for images. Where it has several, those within 0.1 eV of that one were tested too, and some lower ones, as where its prefactor is large. Its rate adds the waiting time over any of them that lengthens the wait by a quarter or more in some method. An untested one may still be the slowest. A rate is along that one way, and counts no time in any minimum but the start. A hop's end may fall further. A single hop may be undone, so these aren't the activation energies of diffusion. Climbing-image nudged elastic bands (NEBs) ran towards the likeliest neighbouring minima. A saddle was sought at each hump, and any that converged was relaxed down both sides, until saddles, or NEBs with no hump, joined the two ends, or a few rounds had run. The lowest hops found are given, with each sort of end in turn. Rates are from harmonic transition-state theory with quantum modes and no thermal expansion, times Skodje and Truhlar's tunnelling factor for a parabolic barrier. A prefactor is one saddle's rate divided by exp(−barrier/kT), so it includes the zero-point energy, which the barrier leaves out. Every method's rate has r²SCAN's prefactor, in which any other mode within 15 cm⁻¹ of zero counts as 15. The modes are the whole cell's, at the lower cutoff. Structures and charges are r²SCAN's. In, Ga and Zn count as bonded to O within 2.65, 2.35 and 2.5 Å, and to H within 2.45, 2.2 and 2.25. A bond to O is broken or made if it passes that by 0.15 Å on both sides. Coordinates are in Å from the O, the vacant site, the H or the middle of two H.", "film's_making": "The film is modelled by 6 cubic, periodic and stoichiometric cells of 156 atoms, with no surface and no hydrogen of their own. A learned potential cooled each from a melt, at 10 K/ps from 1,900 to 700 K, at no pressure. 2 more of this film's cells were dropped for beginning to crystallise. r²SCAN relaxed the cells to zero pressure, though a cube keeps a shear stress of about 1 GPa, and aged them: it put a vacancy (neutral, and +2) or a proton at each O, or a hydride beside each metal atom, relaxed, undid that and relaxed again, and kept any form that was over 0.04 eV lower with no O–O or metal–metal bond. A wider search can still find lower ones. A sputtered or ALD film isn't made so, and its structure may differ.", "known_errors": "At 34 sites r²SCAN's search was repeated with twice the effort and another seed. Of their 50 lowest barriers, 37 stayed within 0.05 eV. The rest moved by a median of 24%, and three several-fold, mostly as the defect began in another form. At the full cutoff and with opposite finite differences, 12 hops' r²SCAN prefactors moved by 0.08 of a decade (root mean square; 20%), but the harmonic approximation itself wasn't tested. Converged again in cells eight times as large, in r²SCAN at the lower cutoff, 61 barriers moved by 0.10 eV (root mean square; 12% of their mean), and most where the defect rearranges the film widely. Nine more had saddles whose filled level lay over r²SCAN's conduction edge or within 0.3 eV of it, and at least four of those ionised. Even with their electrons kept at the defect, the nine fell by 25% on average (17% in HSE06 at those structures), and two by over 75%. At the same structures, 31 r²SCAN barriers differed in VASP by 0.05 eV (root mean square; 6%). Against the RPA at the same structures, 36 barriers of defects with H were on average 12% lower in r²SCAN, and 7 to 8% in HSE06 and DD-PBE0, while HISS's scattered by 12%. For 24 of bare vacancies, the root mean square difference was 5% in HSE06 and DD-PBE0, 10% in r²SCAN and 14% in HISS. ", "lab_check": "We found no measured barrier or rate that is known to be this defect's, so these values are unchecked. Models of films' anneals and transistors' drift that were built on like calculations have missed their tests against measurements.", "cell": {"atoms": "In12 Ga12 Zn48 O84", "side_Å": 12.51, "film's_density_g/cm³": 5.7}, "site": "cell 6, site 118 (In2Zn2), an O that was chosen at random, apart from its cell's others", "charges": [{"charge": "+2", "start": {"vacant_O_site_in_the_perfect_film,_which_isn't_the_chosen_one": {"its_metals_(and_how_many_O_each_has)": "Ga at 1.84 Å (4 O), Zn at 1.90 Å (4 O), Zn at 2.09 Å (4 O), Zn at 2.48 Å (5 O)", "Bader_charge_e": -1.28, "electron's_potential_energy_over_the_mean_at_O_eV": 0.11}}, "search": "19 relaxations at neighbouring places, 44 NEBs and 52 saddles, after pooling with another search in this cell", "hops": [{"hop": "the vacancy moves", "saddles_on_the_way": 5, "film's_change": {"furthest_move": "O by 2.37 Å", "move_over_0.5_Å": "11 O, 3 In, 2 Ga and 2 Zn", "bonds_broken": "5 In–O and 5 Zn–O", "bonds_made": "2 In–O, 2 Ga–O and 5 Zn–O"}, "saddle": {"its_unstable_mode_moves_most": "O", "moving_O's_metals": "In at 2.06 Å (4 O), In at 2.15 Å (5 O)", "atoms_within_3.5_Å_of_the_moving_O_xyz": "O 0.00 0.00 0.00; In 0.47 1.90 -0.64; In 1.26 -1.63 0.63; Ga -1.17 -1.55 -1.63; O -0.64 -2.58 -0.13; O -2.51 -0.34 -1.38; Zn -2.83 0.69 0.24; O -2.22 -0.49 1.93; O 1.93 2.17 0.81; Ga -1.43 -2.16 1.55; O 2.98 -0.51 0.58; Zn -1.09 0.93 2.72; O 0.17 -1.98 2.43; O 0.08 -1.28 -2.90; O -0.10 1.88 -2.64; Zn 2.55 0.85 1.96", "imaginary_wavenumber_cm⁻¹": 107}, "end": {"metals_about_the_emptied_site": "In2Zn2"}, "end_over_the_start_eV": {"r²SCAN": -0.12, "HSE06": -0.11, "DD-PBE0": -0.08, "HISS": 0.03, "HSE06, relaxed": -0.1}, "barrier_eV": {"r²SCAN": 0.49, "HSE06": 0.47, "DD-PBE0": 0.49, "HISS": 0.54, "HSE06, relaxed": 0.48}, "barrier's_range_across_methods": {"eV": 0.08, "percent_of_their_mean": 15}, "repeats": [{"method": "r²SCAN in VASP 6.6.1, with its usual PAW potentials (In_d, Ga_d, Zn, O and H), at 600 eV and at the same k-point and structures. Where a filled level lies within 0.5 eV of the conduction edge, the lower of a singlet and a triplet is taken. A charged cell's PBEsol start warns of BRMIX, as it begins from neutral atoms.", "barrier_eV": 0.42}], "zero-point_change_eV": -0.06, "other_saddles_that_slow_it": [{"over_r²SCAN's_highest_eV": {"r²SCAN": -0.09, "HSE06": -0.06, "DD-PBE0": -0.07, "HISS": -0.09}, "imaginary_wavenumber_cm⁻¹": 65, "zero-point_change_eV": -0.02, "prefactor_THz": {"100 °C": 5.9, "250 °C": 5.7, "400 °C": 5.6}}, {"over_r²SCAN's_highest_eV": {"r²SCAN": -0.12, "HSE06": -0.09, "DD-PBE0": -0.08, "HISS": -0.04}, "imaginary_wavenumber_cm⁻¹": 42, "zero-point_change_eV": -0.06, "prefactor_THz": {"100 °C": 53.0, "250 °C": 41.0, "400 °C": 37.0}}, {"over_r²SCAN's_highest_eV": {"r²SCAN": -0.14, "HSE06": -0.12, "DD-PBE0": -0.13, "HISS": -0.16}, "imaginary_wavenumber_cm⁻¹": 75, "zero-point_change_eV": -0.01, "prefactor_THz": {"100 °C": 6.0, "250 °C": 6.0, "400 °C": 6.0}}, {"over_r²SCAN's_highest_eV": {"r²SCAN": -0.19, "HSE06": -0.14, "DD-PBE0": -0.14, "HISS": -0.1}, "imaginary_wavenumber_cm⁻¹": 85, "zero-point_change_eV": -0.04, "prefactor_THz": {"100 °C": 4.7, "250 °C": 4.0, "400 °C": 3.7}}], "rates": {"100 °C": {"prefactor_THz": 68.0, "log10_of_the_rate_per_second": {"r²SCAN": 6.9, "HSE06": 7.0, "DD-PBE0": 6.8, "HISS": 6.0, "HSE06, relaxed": 6.8}, "range_in_decades": 1.0}, "250 °C": {"prefactor_THz": 56.0, "log10_of_the_rate_per_second": {"r²SCAN": 8.5, "HSE06": 8.5, "DD-PBE0": 8.4, "HISS": 7.8, "HSE06, relaxed": 8.4}, "range_in_decades": 0.7}, "400 °C": {"prefactor_THz": 51.0, "log10_of_the_rate_per_second": {"r²SCAN": 9.4, "HSE06": 9.4, "DD-PBE0": 9.2, "HISS": 8.8, "HSE06, relaxed": 9.3}, "range_in_decades": 0.6}}, "notes": ["Its rates count the other saddles given too, while the barrier and the prefactor beside them are those of r²SCAN's highest alone. A height over it is from single points at both saddles, as the search left them, with spin tested only at a narrow gap. Relaxed HSE06 takes HSE06's."]}, {"hop": "the vacancy moves", "saddles_on_the_way": 6, "at_the_highest": "a rearrangement on the way", "film's_change": {"furthest_move": "O by 1.57 Å", "move_over_0.5_Å": "9 O, 2 Zn, 1 Ga and 1 In", "bonds_broken": "2 In–O and 5 Zn–O", "bonds_made": "1 In–O, 3 Ga–O and 4 Zn–O"}, "saddle": {"its_unstable_mode_moves_most": "Zn", "moving_O's_metals": "Zn at 1.96 Å (4 O), In at 2.14 Å (6 O), In at 2.23 Å (5 O), Zn at 2.35 Å (3 O)", "atoms_within_3.5_Å_of_the_moving_O_xyz": "O 0.00 0.00 0.00; Zn 0.91 -1.26 1.20; In -0.44 0.27 -2.08; In 1.21 1.88 0.07; Zn -1.91 -0.55 1.25; O -0.73 -0.50 2.72; O -0.12 2.59 1.39; O 1.65 -2.47 -0.21; O -0.07 -1.95 -2.33; O 0.54 2.29 -2.06; O -2.20 1.63 -1.68; Zn 1.88 -1.66 -2.03; O 2.48 1.50 1.95", "imaginary_wavenumber_cm⁻¹": 96}, "end": {"metals_about_the_emptied_site": "In2Zn2"}, "end_over_the_start_eV": {"r²SCAN": 0.75, "HSE06": 0.8, "DD-PBE0": 0.82, "HISS": 0.99, "HSE06, relaxed": 0.81}, "barrier_eV": {"r²SCAN": 1.11, "HSE06": 1.15, "DD-PBE0": 1.2, "HISS": 1.44, "HSE06, relaxed": 1.17}, "barrier's_range_across_methods": {"eV": 0.34, "percent_of_their_mean": 28}, "zero-point_change_eV": -0.09, "rates": {"100 °C": {"prefactor_THz": 100.0, "log10_of_the_rate_per_second": {"r²SCAN": -1.0, "HSE06": -1.6, "DD-PBE0": -2.2, "HISS": -5.5, "HSE06, relaxed": -1.8}, "range_in_decades": 4.5}, "250 °C": {"prefactor_THz": 67.0, "log10_of_the_rate_per_second": {"r²SCAN": 3.1, "HSE06": 2.7, "DD-PBE0": 2.3, "HISS": -0.1, "HSE06, relaxed": 2.5}, "range_in_decades": 3.2}, "400 °C": {"prefactor_THz": 56.0, "log10_of_the_rate_per_second": {"r²SCAN": 5.4, "HSE06": 5.1, "DD-PBE0": 4.8, "HISS": 2.9, "HSE06, relaxed": 5.0}, "range_in_decades": 2.5}}}, {"hop": "the vacancy moves", "saddles_on_the_way": 6, "at_the_highest": "a rearrangement on the way", "film's_change": {"furthest_move": "O by 1.55 Å", "move_over_0.5_Å": "11 O, 7 Zn, 2 Ga and 1 In", "bonds_broken": "2 In–O, 2 Ga–O and 6 Zn–O", "bonds_made": "2 In–O, 3 Ga–O and 6 Zn–O"}, "saddle": {"its_unstable_mode_moves_most": "Ga", "moving_O's_metals": "Ga at 1.84 Å (4 O), Zn at 1.98 Å (4 O), In at 2.22 Å (5 O)", "atoms_within_3.5_Å_of_the_moving_O_xyz": "O 0.00 0.00 0.00; Ga -1.51 1.04 -0.03; Zn 0.32 -1.37 -1.40; In 0.27 -1.52 1.59; Ga 1.05 2.10 -0.51; O -0.55 2.69 0.05; O 0.56 -2.75 -0.04; O 2.33 -1.05 1.51; O -2.23 1.23 1.67; O -2.40 1.06 -1.57; O 1.66 1.66 -2.16; O 2.32 -1.66 -1.73; O 2.61 2.17 0.39; O -0.61 -0.84 3.31; Zn 2.59 -2.33 0.06; O -0.52 -1.64 -3.04", "imaginary_wavenumber_cm⁻¹": 122}, "end": {"metals_about_the_emptied_site": "InGa2Zn"}, "end_over_the_start_eV": {"r²SCAN": 0.97, "HSE06": 0.94, "DD-PBE0": 0.95, "HISS": 0.94, "HSE06, relaxed": 0.94}, "barrier_eV": {"r²SCAN": 1.19, "HSE06": 1.15, "DD-PBE0": 1.15, "HISS": 1.13, "HSE06, relaxed": 1.16}, "barrier's_range_across_methods": {"eV": 0.06, "percent_of_their_mean": 5}, "zero-point_change_eV": 0.01, "rates": {"100 °C": {"prefactor_THz": 17.0, "log10_of_the_rate_per_second": {"r²SCAN": -2.9, "HSE06": -2.3, "DD-PBE0": -2.4, "HISS": -2.1, "HSE06, relaxed": -2.4}, "range_in_decades": 0.8}, "250 °C": {"prefactor_THz": 19.0, "log10_of_the_rate_per_second": {"r²SCAN": 1.8, "HSE06": 2.2, "DD-PBE0": 2.2, "HISS": 2.3, "HSE06, relaxed": 2.1}, "range_in_decades": 0.6}, "400 °C": {"prefactor_THz": 19.0, "log10_of_the_rate_per_second": {"r²SCAN": 4.4, "HSE06": 4.7, "DD-PBE0": 4.7, "HISS": 4.8, "HSE06, relaxed": 4.6}, "range_in_decades": 0.4}}}]}, {"charge": "0", "start": {"vacant_O_site_in_the_perfect_film": {"its_metals_(and_how_many_O_each_has)": "Zn at 1.97 Å (4 O), Zn at 1.97 Å (5 O), In at 2.08 Å (5 O), In at 2.48 Å (6 O)", "Bader_charge_e": -1.29, "electron's_potential_energy_over_the_mean_at_O_eV": 0.34}, "trapped_electrons": {"of_the_highest_filled_level": "In with 4 O has 17% (and gains 0.63 e), Zn with 3 O has 14% (and gains 0.35 e), Zn with 4 O has 7% (and gains 0.16 e)", "closest_of_those_metals": "In–Zn at 2.72 Å, against 3.55 in the perfect film"}}, "search": "13 relaxations at neighbouring places, 14 NEBs and 18 saddles", "ionising": "It can give electrons to the conduction band. In r²SCAN the lowest such way found has its top 0.66 eV over the start. That is only an upper bound, and has no rate, since the band lies well over its true edge at this k-point.", "hops": "None with a converged saddle and its electrons trapped all the way was found within about 3.5 eV, which doesn't show that there is none."}], "note_on_the_runs": "A run of rough relaxations has up to four, with the time of all and the steps of the longest.", "run_times": ["rough r²SCAN relaxations of a search, in our DFT code, 7 runs (155 atoms): 46 to 399 s each on 8 vCPUs (AMD EPYC).", "rough r²SCAN bands, with their saddles and descents, in our DFT code, 58 runs (155 atoms): 68 to 1,416 s each on 8 vCPUs (AMD EPYC, AMD EPYC 9755, Intel Xeon).", "a rough r²SCAN saddle and its descents, in our DFT code, 13 runs (155 atoms): 187 to 419 s each on 4 vCPUs (AMD EPYC, AMD EPYC 9755).", "rough r²SCAN relaxations of a search, in our DFT code, 3 runs (155 atoms): 722 to 912 s each on 4 vCPUs (AMD EPYC 9755).", "r²SCAN saddle search and single point, in our DFT code, 4 runs (155 atoms): 290 to 471 s each on 8 vCPUs (AMD EPYC, AMD EPYC 9755).", "single points in HSE06, DD-PBE0, HISS, with the search for lower states, in our DFT code, 6 runs (155 atoms): 36 to 60 s each on one H100.", "HSE06 saddle search and single point, in our DFT code, 3 runs (155 atoms): 26 to 30 s each on one H100.", "r²SCAN relaxation and single point, in our DFT code, 3 runs (155 atoms): 127 to 321 s each on 8 vCPUs (AMD EPYC, AMD EPYC 9755, Intel Xeon).", "HSE06 relaxation and single point, in our DFT code, 3 runs (155 atoms): 21 to 25 s each on one H100.", "the whole cell's rough r²SCAN force constants, by finite differences, in our DFT code, 8 runs (155 atoms): 142 to 165 s each on one H100.", "single points in r²SCAN, HSE06, DD-PBE0, HISS, with the search for lower states, in our DFT code, 5 runs (155 atoms): 45 to 84 s each on one H100."]}